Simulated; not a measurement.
{"material": "Pnma YScO₃(001) on Pnma LaInO₃(100)", "family": "junctions of semiconductors and insulators", "design": {"substrate": "LaInO3", "film": "YScO3", "fit": 1}, "method": "One abrupt interface between two stoichiometric slabs in vacuum, at 0 K, with the film strained to the substrate. Indices are on the axes of each space group's standard setting. Each crystal was relaxed beforehand in r²SCAN+rVV10 in VASP. The learned potential PET-MAD ranked its faces and endings, and with D3 chose the arrangement, and but for magnetic metals and some other magnets set the film's thinning and inner displacements and each slab's far face, which DFT holds as they are. r²SCAN+rVV10 in our DFT code (PAW, 480 eV, dipole correction) relaxed up to 6 Å on each side of the interface, and the same atoms of each slab alone, for up to three pairs of endings. The values are those of the pair with the highest work of separation less the cost of its two cuts, which is the potential's less what the bare slabs gain in DFT. Band edges are those of the unstrained bulk crystals in HSE06, plus any spin–orbit shift from r²SCAN in VASP, lined up by the atoms' potentials in each slab's middle, and followed to the interface along any field there.", "check_against_measurements": {"summary": "The valence offsets were compared with published measurements on 103 pairs, whatever face was measured, and the conduction offsets on 40, many of them derived from measured gaps. They were 0.91 and 0.93 eV off (root mean square). Half of the valence offsets were within 0.38 eV, but 19 missed by over 1 eV, and the worst by 3.9 eV. Sorted afterwards, those with a face that is said to be made neutral by a partly filled plane, or with a warning of a field, did no better than predicting no change, and those with a gap of over 6 eV were about 1.2 eV off. The work and the dipole are unchecked. About a fifth of the library was added after this comparison: most of its magnets, ordered alloys and semimetals, every crystal of over 24 atoms, and those with Pr, Nd or a noble gas.", "properties": {"valence offset": {"bar": "missed, with a mean error in a change of 0.92 eV, against a bar of 0.35 and 1.76 for predicting no change", "least_change_taken_as_resolved": "0.95 eV"}, "conduction offset": {"bar": "missed, with a mean error in a change of 0.70 eV, against a bar of 0.35 and 1.42 for predicting no change", "least_change_taken_as_resolved": "0.95 eV"}}}, "warnings": ["Nothing tests how far the two crystals would react in time, or whether this interface could be grown. Other faces, endings or oxygen contents can give very different values."], "substrate": {"formula": "LaInO3", "space_group": "Pnma", "lattice_lengths_A": [5.941, 8.227, 5.723], "face": "(100)", "cells_in_the_ending": 1, "outer_planes_before_relaxing": "O₂, LaO at 0.9 Å, In₂O at 1.3 Å, La at 1.5 Å", "on_the_relaxed_bare_face": "each element's outermost atom lies at a depth of 0.0 Å for O, 0.7 Å for La and 0.9 Å for In", "hse06_gap_eV": 4.35, "r2scan_rvv10_gap_without_spin_orbit_coupling_eV": 3.51, "spin_orbit_coupling_included": true, "bare_ionisation_energy_eV": 6.87, "bare_electron_affinity_eV": 2.52}, "film": {"formula": "YScO3", "space_group": "Pnma", "lattice_lengths_A": [5.715, 7.888, 5.417], "face": "(001)", "cells_in_the_ending": 1, "outer_planes_before_relaxing": "O₂, O at 0.3 Å, Y₂Sc₂ at 1.0 Å, O at 1.7 Å", "on_the_relaxed_bare_face": "each element's outermost atom lies at a depth of 0.0 Å for O, 0.7 Å for Y and 0.8 Å for Sc", "note": "The lattice lengths are the unstrained crystal's, and the bare levels the strained film's.", "hse06_gap_eV": 6.3, "r2scan_rvv10_gap_without_spin_orbit_coupling_eV": 5.03, "spin_orbit_coupling_included": true, "bare_ionisation_energy_eV": 6.73, "bare_electron_affinity_eV": 0.42}, "fit": "1 cell of YScO₃(001) on 1 of LaInO₃(100), with [100] along [001], in 47.1 Å² and 140 atoms; the film is strained by +4.3% and +0.1% in the plane and −1.6% along its normal", "values": {"valence_offset_eV": -0.26, "conduction_offset_eV": 1.69, "work_of_separation_J_per_m2": 2.78, "shortest_distance_across_A": 2.07, "interface_dipole_eV": -0.41, "alignment": "straddling (type I), with the lower conduction edge in LaInO₃ and the higher valence edge in LaInO₃"}, "standard_errors": {}, "definitions": {"valence_offset_eV": "The film's valence edge less the substrate's.", "conduction_offset_eV": "The film's conduction edge less the substrate's.", "work_of_separation_J_per_m2": "The energy to part the interface into two relaxed slabs, with the film still strained.", "shortest_distance_across_A": "The shortest distance between an atom of the substrate and one of the film.", "interface_dipole_eV": "How far joining raises the film's levels against the substrate's, from where a common vacuum level puts them."}, "search": ["the learned potential PET-MAD, with D3's dispersion, relaxed 32 placings, and has a work of separation of 2.84 J/m² for this one", "LaInO₃ ends, before relaxing and in one cell of its face, in O₂, LaO at 0.9 Å, In₂O at 1.3 Å, La at 1.5 Å", "YScO₃ ends, before relaxing and in one cell of its face, in O₂, O at 0.3 Å, Y₂Sc₂ at 1.0 Å, O at 1.7 Å"], "other_endings": [], "bonding": "shortest distance across 2.07 Å (Sc–O, the film's atom first); contacts within 1.17 times their covalent radii and 0.7 Å of both atoms' shortest: Sc–O 4.2 per nm² at 2.07 Å, O–In 4.2 per nm² at 2.12 Å, O–La 2.1 per nm² at 2.26 Å, Y–O 6.4 per nm² at 2.40–2.59 Å", "structure": {"cell_A": [[5.723, 0.0, 0.0], [0.0, 8.227, 0.0], [0.0, 0.0, 51.2]], "symbols": "O O La O In In O La O O O O La O In In O La O O O O La O In In O La O O O O La O In In O La O O O O La O In In O La O O O O La O In In O La O O O O La O In In O La O O O O O Y Sc Sc Y O O O O O O Y Sc Sc Y O O O O O O Y Sc Sc Y O O O O O O Y Sc Sc Y O O O O O O Y Sc Sc Y O O O O O O Y Sc Sc Y O O O O O O Y Sc Sc Y O O O", "substrate_atoms": 70, "positions_from_the_learned_potential_A": [[3.78, 3.97, 6.54], [3.78, 0.14, 6.54], [3.01, 6.17, 7.2], [0.65, 2.06, 7.13], [5.64, 0.11, 7.48], [5.64, 4.0, 7.48], [5.31, 6.17, 7.57], [2.93, 2.06, 7.6], [1.69, 4.6, 8.55], [1.69, 7.74, 8.55], [4.66, 3.68, 9.33], [4.66, 0.43, 9.33], [0.12, 6.17, 10.03], [2.22, 2.06, 10.07], [2.84, 0.02, 10.36], [2.84, 4.09, 10.37], [3.46, 6.17, 10.54], [5.64, 2.06, 10.74], [1.12, 4.61, 11.57], [1.12, 7.73, 11.57], [3.98, 3.62, 12.18], [3.98, 0.5, 12.18], [2.77, 6.17, 13.04], [0.65, 2.06, 13.09], [0.0, 0.0, 13.36], [0.0, 4.11, 13.36], [5.07, 6.17, 13.63], [2.95, 2.06, 13.68], [1.74, 4.61, 14.54], [1.74, 7.73, 14.54], [4.6, 3.62, 15.15], [4.6, 0.5, 15.15], [0.09, 6.17, 16.01], [2.21, 2.06, 16.06], [2.86, 0.0, 16.33], [2.86, 4.11, 16.33], [3.52, 6.17, 16.6], [5.63, 2.06, 16.65], [1.12, 4.61, 17.51], [1.12, 7.73, 17.51], [3.98, 3.62, 18.12], [3.98, 0.5, 18.12], [2.77, 6.17, 18.98], [0.65, 2.06, 19.03], [0.0, 0.0, 19.3], [0.0, 4.11, 19.3], [5.07, 6.17, 19.57], [2.95, 2.06, 19.62], [1.74, 4.61, 20.48], [1.74, 7.73, 20.48], [4.61, 3.61, 21.06], [4.62, 0.49, 21.07], [0.1, 6.18, 22.12], [2.3, 2.06, 21.99], [2.88, 8.22, 22.21], [2.88, 4.12, 22.21], [3.41, 6.17, 22.53], [5.64, 2.06, 22.53], [1.1, 4.19, 23.36], [1.1, 8.15, 23.36], [4.01, 3.63, 24.02], [4.01, 0.49, 24.03], [3.09, 6.18, 25.01], [0.28, 2.06, 25.74], [0.02, 8.18, 25.21], [0.02, 4.17, 25.21], [5.39, 6.17, 24.61], [2.69, 2.06, 25.14], [1.8, 4.65, 26.31], [1.8, 7.7, 26.31], [0.84, 0.22, 44.66], [0.84, 3.89, 44.66], [2.55, 6.17, 44.36], [5.58, 2.06, 43.98], [2.68, 4.17, 43.9], [2.68, 8.18, 43.9], [0.34, 6.18, 43.82], [3.27, 2.06, 43.57], [4.55, 7.63, 42.84], [4.55, 4.72, 42.85], [1.78, 7.71, 42.18], [1.78, 4.62, 42.18], [0.38, 2.06, 41.9], [3.26, 6.17, 41.44], [0.0, 4.14, 41.24], [0.0, 8.21, 41.23], [2.54, 2.06, 41.11], [5.43, 6.18, 40.56], [4.03, 0.64, 40.21], [4.03, 3.49, 40.21], [1.17, 0.59, 39.61], [1.17, 3.53, 39.61], [2.58, 6.18, 39.28], [5.4, 2.06, 38.72], [2.9, 4.12, 38.59], [2.9, 0.01, 38.59], [0.41, 6.18, 38.45], [3.23, 2.06, 37.9], [4.64, 7.65, 37.57], [4.64, 4.7, 37.56], [1.78, 7.65, 36.94], [1.78, 4.7, 36.94], [0.37, 2.06, 36.61], [3.27, 6.18, 36.06], [0.04, 4.12, 35.92], [0.04, 0.01, 35.92], [2.54, 2.06, 35.78], [5.44, 6.18, 35.23], [4.03, 0.59, 34.9], [4.03, 3.53, 34.9], [1.17, 0.59, 34.28], [1.17, 3.53, 34.28], [2.58, 6.18, 33.95], [5.4, 2.06, 33.39], [2.9, 4.12, 33.26], [2.9, 0.01, 33.26], [0.41, 6.18, 33.12], [3.23, 2.06, 32.57], [4.64, 7.65, 32.23], [4.64, 4.7, 32.23], [1.78, 7.64, 31.62], [1.77, 4.72, 31.63], [0.38, 2.06, 31.29], [3.28, 6.17, 30.77], [0.05, 4.11, 30.6], [0.05, 0.01, 30.6], [2.55, 2.06, 30.44], [5.44, 6.18, 29.9], [4.05, 0.6, 29.59], [4.05, 3.53, 29.59], [1.18, 0.61, 28.97], [1.18, 3.51, 28.97], [2.57, 6.18, 28.64], [5.41, 2.06, 28.05], [2.93, 4.16, 27.97], [2.92, 8.18, 27.97], [0.38, 6.17, 27.8], [3.25, 2.06, 27.33], [4.68, 7.73, 26.99], [4.68, 4.6, 26.99]], "relaxed_positions_A": [[3.78, 3.97, 6.54], [3.78, 0.14, 6.54], [3.01, 6.17, 7.2], [0.65, 2.06, 7.13], [5.64, 0.11, 7.48], [5.64, 4.0, 7.48], [5.31, 6.17, 7.57], [2.93, 2.06, 7.6], [1.69, 4.6, 8.55], [1.69, 7.74, 8.55], [4.66, 3.68, 9.33], [4.66, 0.43, 9.33], [0.12, 6.17, 10.03], [2.22, 2.06, 10.07], [2.84, 0.02, 10.36], [2.84, 4.09, 10.37], [3.46, 6.17, 10.54], [5.64, 2.06, 10.74], [1.12, 4.61, 11.57], [1.12, 7.73, 11.57], [3.98, 3.62, 12.18], [3.98, 0.5, 12.18], [2.77, 6.17, 13.04], [0.65, 2.06, 13.09], [0.0, 0.0, 13.36], [0.0, 4.11, 13.36], [5.07, 6.17, 13.63], [2.95, 2.06, 13.68], [1.74, 4.61, 14.54], [1.74, 7.73, 14.54], [4.6, 3.62, 15.15], [4.6, 0.5, 15.15], [0.09, 6.17, 16.01], [2.21, 2.06, 16.06], [2.86, 0.0, 16.33], [2.86, 4.11, 16.33], [3.52, 6.17, 16.6], [5.63, 2.06, 16.65], [1.12, 4.61, 17.51], [1.12, 7.73, 17.51], [3.98, 3.62, 18.12], [3.98, 0.5, 18.12], [2.77, 6.17, 18.98], [0.65, 2.06, 19.03], [0.0, 0.0, 19.3], [0.0, 4.11, 19.3], [5.07, 6.17, 19.57], [2.95, 2.06, 19.62], [1.74, 4.61, 20.48], [1.74, 7.73, 20.48], [4.62, 3.62, 21.07], [4.62, 0.5, 21.07], [0.1, 6.17, 22.11], [2.29, 2.06, 22.0], [2.89, 8.23, 22.21], [2.89, 4.12, 22.21], [3.4, 6.17, 22.52], [5.65, 2.06, 22.53], [1.11, 4.21, 23.37], [1.11, 8.13, 23.38], [4.02, 3.62, 24.02], [4.02, 0.49, 24.02], [3.05, 6.17, 24.98], [0.28, 2.06, 25.73], [0.02, 8.17, 25.22], [0.02, 4.17, 25.22], [5.37, 6.17, 24.63], [2.7, 2.06, 25.16], [1.82, 4.63, 26.31], [1.81, 7.71, 26.31], [0.84, 0.22, 44.67], [0.84, 3.89, 44.68], [2.56, 6.17, 44.37], [5.59, 2.06, 43.99], [2.69, 4.17, 43.92], [2.69, 8.18, 43.91], [0.34, 6.18, 43.84], [3.27, 2.06, 43.59], [4.55, 7.63, 42.86], [4.56, 4.72, 42.86], [1.78, 7.71, 42.2], [1.79, 4.62, 42.19], [0.39, 2.06, 41.92], [3.27, 6.17, 41.46], [0.01, 4.14, 41.25], [0.01, 8.21, 41.25], [2.54, 2.06, 41.13], [5.43, 6.17, 40.57], [4.04, 0.63, 40.22], [4.04, 3.49, 40.22], [1.17, 0.59, 39.62], [1.17, 3.53, 39.62], [2.58, 6.17, 39.29], [5.4, 2.06, 38.74], [2.91, 4.12, 38.6], [2.91, 0.0, 38.6], [0.41, 6.17, 38.47], [3.23, 2.06, 37.91], [4.65, 7.65, 37.58], [4.64, 4.7, 37.58], [1.78, 7.65, 36.96], [1.78, 4.7, 36.96], [0.37, 2.06, 36.63], [3.27, 6.17, 36.07], [0.05, 4.11, 35.94], [0.05, 0.0, 35.94], [2.54, 2.06, 35.8], [5.44, 6.17, 35.25], [4.03, 0.59, 34.91], [4.03, 3.53, 34.91], [1.17, 0.59, 34.29], [1.17, 3.53, 34.29], [2.58, 6.17, 33.96], [5.4, 2.06, 33.41], [2.91, 4.12, 33.27], [2.91, 0.0, 33.27], [0.41, 6.17, 33.13], [3.23, 2.06, 32.58], [4.65, 7.65, 32.25], [4.64, 4.7, 32.25], [1.78, 7.63, 31.64], [1.78, 4.71, 31.64], [0.38, 2.06, 31.3], [3.29, 6.17, 30.79], [0.06, 4.1, 30.61], [0.05, 0.02, 30.61], [2.55, 2.06, 30.46], [5.44, 6.17, 29.91], [4.05, 0.59, 29.61], [4.05, 3.53, 29.61], [1.19, 0.61, 28.98], [1.19, 3.51, 28.98], [2.57, 6.17, 28.66], [5.42, 2.06, 28.06], [2.93, 4.17, 27.99], [2.93, 8.18, 27.99], [0.38, 6.17, 27.82], [3.24, 2.06, 27.35], [4.7, 7.76, 27.02], [4.7, 4.58, 27.02]], "largest_force_eV_per_A": 0.073}, "run_times": ["structure search with the learned potential PET-MAD and D3 (140 atoms): 201 s on 16 vCPUs (AMD EPYC).", "r²SCAN+rVV10 potentials and edges of a bulk crystal in our DFT code, 2 runs (20 atoms): 13 s each on 16 vCPUs (AMD EPYC).", "HSE06 band edges of a bulk crystal in our DFT code, 2 runs (20 atoms): 14 to 16 s each on 60 vCPUs (AMD EPYC).", "r²SCAN+rVV10 relaxation of a slab in our DFT code, 3 runs (70 to 140 atoms): 57 to 330 s each on 16 vCPUs (AMD EPYC, Intel Xeon).", "r²SCAN+rVV10 single point of a slab in our DFT code, 3 runs (70 to 140 atoms): 42 to 177 s each on 16 vCPUs (AMD EPYC, Intel Xeon)."]}